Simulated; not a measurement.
{"material": "amorphous Si₆₉Y₃₁ oxide", "family": "silicate, aluminate and oxynitride glasses", "design": {"Al": 0, "Mg": 0, "Sr": 0, "La": 0, "Y": 31, "Sc": 0, "Ta": 0, "Ti": 0, "nitrogen": 0}, "nominal_atomic_percent": {"Si": 24.25, "Y": 10.9, "O": 64.85}, "method": "One small cell of this glass, which a learned potential quenched from the melt. r²SCAN in the DFT code relaxed the atoms without spin, in a cell whose volume the potential had set, and HSE06 was run on the result. A gap lies between a cell's highest filled and lowest empty levels at Γ, so tail and defect states count. The formation energy is from the elements' crystals and O₂ and N₂ molecules, with no correction. The quench is many orders of magnitude faster than any real melt's, and the glass has no hydrogen or pores, so a deposited film may be denser or lighter. This composition may crystallise or unmix when it is really melted.", "check_against_measurements": "None of these values has been checked against measurements.", "atoms_in_the_cell": {"O": 53, "Si": 19, "Y": 10}, "shows_crystalline_order": false, "formation_energy_ev_per_atom": -3.194, "r2scan_gap_ev": 4.513, "hse06_gap_ev": 5.568, "relaxation": {"converged": true, "steps": 7, "energy_change_ev": -0.12, "largest_force_left_ev_per_angstrom": 0.04}, "structure_from_the_learned_potential": {"cubic_cell_side_angstrom": 10.558, "positions_angstrom": {"O": [[1.0, 5.123, 4.394], [5.623, 6.188, 1.803], [5.148, 4.408, 3.919], [9.111, 8.087, 9.745], [1.136, 7.609, 9.118], [3.464, 6.288, 3.423], [0.246, 9.853, 10.175], [4.573, 7.737, 5.313], [1.897, 0.493, 8.047], [5.006, 4.225, 8.794], [1.956, 7.976, 4.791], [1.497, 7.534, 1.203], [9.054, 3.551, 7.545], [8.526, 0.779, 4.053], [5.99, 9.587, 9.174], [2.785, 5.844, 6.035], [7.486, 0.629, 0.753], [10.342, 5.881, 10.537], [6.465, 9.605, 5.885], [8.481, 2.655, 9.985], [6.78, 8.588, 1.48], [7.072, 2.916, 4.773], [9.653, 3.072, 4.213], [8.313, 5.633, 5.899], [9.871, 1.294, 1.368], [0.212, 5.441, 6.908], [8.918, 1.062, 7.719], [4.944, 3.15, 6.26], [3.654, 9.228, 10.098], [7.644, 6.208, 0.456], [0.374, 9.634, 2.53], [4.069, 9.261, 7.315], [1.588, 2.805, 9.058], [4.136, 10.209, 2.325], [7.919, 2.785, 2.221], [4.112, 1.812, 8.402], [2.393, 5.5, 10.253], [6.652, 2.354, 8.039], [9.4, 5.586, 3.476], [0.572, 3.775, 2.183], [8.96, 7.642, 2.037], [2.38, 1.193, 3.267], [2.775, 1.283, 0.104], [8.616, 5.877, 8.528], [4.893, 1.783, 3.906], [9.257, 7.909, 4.859], [7.171, 6.716, 3.573], [0.348, 0.388, 5.601], [3.859, 10.245, 5.028], [1.606, 3.327, 6.133], [3.88, 4.365, 1.559], [4.772, 7.206, 8.84], [10.315, 9.086, 7.5]], "Si": [[3.825, 0.592, 3.619], [8.896, 6.458, 10.018], [4.922, 9.237, 5.865], [4.643, 8.793, 8.836], [5.149, 2.945, 7.867], [8.461, 6.522, 4.52], [7.279, 7.093, 1.92], [5.448, 3.062, 4.738], [1.269, 6.624, 10.435], [1.46, 4.895, 5.961], [8.457, 1.927, 0.906], [8.184, 2.34, 3.789], [2.647, 1.542, 9.044], [9.182, 5.167, 7.201], [10.494, 8.738, 9.05], [3.228, 6.942, 4.893], [4.563, 5.301, 2.707], [8.201, 2.354, 8.382], [10.447, 4.344, 3.497]], "Y": [[0.282, 1.051, 3.472], [9.074, 9.594, 1.128], [4.709, 5.674, 10.238], [2.113, 9.841, 0.977], [8.667, 9.944, 5.971], [5.59, 10.113, 0.646], [2.053, 3.47, 0.654], [0.406, 1.987, 7.226], [0.364, 7.558, 3.173], [1.761, 9.523, 6.452]]}}, "structure_relaxed_by_dft": {"cubic_cell_side_angstrom": 10.558, "positions_angstrom": {"O": [[1.006, 5.108, 4.381], [5.619, 6.198, 1.793], [5.167, 4.393, 3.908], [9.108, 8.086, 9.763], [1.13, 7.627, 9.104], [3.476, 6.271, 3.432], [0.243, 9.865, 10.174], [4.572, 7.73, 5.314], [1.903, 0.468, 8.07], [4.912, 4.18, 8.762], [1.951, 7.973, 4.791], [1.493, 7.539, 1.178], [9.053, 3.561, 7.53], [8.548, 0.781, 4.08], [6.002, 9.667, 9.163], [2.77, 5.846, 6.04], [7.507, 0.657, 0.744], [10.343, 5.883, 10.515], [6.452, 9.594, 5.911], [8.511, 2.665, 9.981], [6.781, 8.585, 1.447], [7.089, 2.902, 4.776], [9.683, 3.057, 4.159], [8.273, 5.644, 5.91], [9.891, 1.321, 1.404], [0.184, 5.464, 6.878], [8.909, 1.079, 7.724], [4.915, 3.086, 6.232], [3.681, 9.221, 10.092], [7.646, 6.186, 0.46], [0.374, 9.625, 2.535], [4.064, 9.243, 7.329], [1.648, 2.798, 9.058], [4.095, 10.199, 2.327], [7.903, 2.778, 2.219], [4.135, 1.732, 8.392], [2.398, 5.511, 10.231], [6.648, 2.379, 8.05], [9.372, 5.596, 3.498], [0.542, 3.903, 2.123], [8.958, 7.63, 2.025], [2.383, 1.222, 3.339], [2.792, 1.276, 0.117], [8.606, 5.889, 8.53], [4.935, 1.753, 3.863], [9.238, 7.914, 4.87], [7.155, 6.746, 3.582], [0.351, 0.351, 5.637], [3.861, 10.244, 5.041], [1.591, 3.341, 6.164], [3.885, 4.365, 1.557], [4.88, 7.233, 8.852], [10.277, 9.09, 7.511]], "Si": [[3.826, 0.576, 3.626], [8.893, 6.458, 10.027], [4.908, 9.228, 5.881], [4.691, 8.812, 8.84], [5.122, 2.906, 7.848], [8.435, 6.536, 4.536], [7.265, 7.09, 1.915], [5.464, 3.033, 4.717], [1.264, 6.625, 10.41], [1.446, 4.9, 5.955], [8.484, 1.937, 0.908], [8.197, 2.334, 3.778], [2.673, 1.517, 9.058], [9.168, 5.18, 7.196], [10.478, 8.743, 9.064], [3.223, 6.94, 4.892], [4.577, 5.295, 2.699], [8.195, 2.376, 8.379], [10.431, 4.368, 3.478]], "Y": [[0.297, 1.012, 3.508], [9.053, 9.591, 1.119], [4.726, 5.673, 10.189], [2.138, 9.807, 0.959], [8.632, 9.957, 6.015], [5.601, 10.156, 0.647], [2.063, 3.496, 0.658], [0.425, 1.98, 7.277], [0.338, 7.55, 3.148], [1.748, 9.485, 6.5]]}}, "run_times": ["a learned potential's quench at 7 K/ps in LAMMPS, 4 melts to a run, 4 runs (401 atoms): 2,672 to 4,375 s each on 4 vCPUs (AMD EPYC, Intel Xeon).", "a learned potential's quench of 6 small cells in LAMMPS (77 atoms): 203 s on 4 vCPUs (AMD EPYC).", "r²SCAN relaxation, 6 runs (77 to 82 atoms): 30 to 99 s each on 16 vCPUs (AMD EPYC, Intel Xeon).", "r²SCAN single point, 6 runs (77 to 82 atoms): 4 to 7 s each on 16 vCPUs (AMD EPYC, Intel Xeon).", "HSE06 single point, 6 runs (77 to 82 atoms): 12 to 34 s each on 16 vCPUs (AMD EPYC, Intel Xeon)."]}